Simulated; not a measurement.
{"material": "Fm-3m PbTe(111) on P-3m1 Mg₃Sb₂(0001)", "family": "junctions of semiconductors and insulators", "design": {"substrate": "Mg3Sb2", "film": "PbTe", "fit": 1}, "method": "One abrupt interface between two stoichiometric slabs in vacuum, at 0 K, with the film strained to the substrate. Indices are on the axes of each space group's standard setting. Each crystal was relaxed beforehand in r²SCAN+rVV10 in VASP. The learned potential PET-MAD ranked its faces and endings, and with D3 chose the arrangement, and but for magnetic metals and some other magnets set the film's thinning and inner displacements and each slab's far face, which DFT holds as they are. r²SCAN+rVV10 in our DFT code (PAW, 480 eV, dipole correction) relaxed up to 6 Å on each side of the interface, and the same atoms of each slab alone, for up to three pairs of endings. The values are those of the pair with the highest work of separation less the cost of its two cuts, which is the potential's less what the bare slabs gain in DFT. Band edges are those of the unstrained bulk crystals in HSE06, plus any spin–orbit shift, lined up by the atoms' potentials in each slab's middle, and followed to the interface along any field there. The spin–orbit shifts of Mg₃Sb₂ and PbTe are HSE06's own, on that build. They're how far the whole zone's edges move, against the mean potential, when the coupling is turned on.", "check_against_measurements": {"summary": "The valence offsets were compared with published measurements on 103 pairs, whatever face was measured, and the conduction offsets on 40, many of them derived from measured gaps. They were 0.91 and 0.93 eV off (root mean square). Half of the valence offsets were within 0.38 eV, but 19 missed by over 1 eV, and the worst by 3.9 eV. Sorted afterwards, those with a face that is said to be made neutral by a partly filled plane, or with a warning of a field, did no better than predicting no change, and those with a gap of over 6 eV were about 1.2 eV off. The work and the dipole are unchecked. About a fifth of the library was added after this comparison: most of its magnets, ordered alloys and semimetals, every crystal of over 24 atoms, and those with Pr, Nd or a noble gas.", "properties": {"valence offset": {"bar": "missed, with a mean error in a change of 0.92 eV, against a bar of 0.35 and 1.76 for predicting no change", "least_change_taken_as_resolved": "0.95 eV"}, "conduction offset": {"bar": "missed, with a mean error in a change of 0.70 eV, against a bar of 0.35 and 1.42 for predicting no change", "least_change_taken_as_resolved": "0.95 eV"}}}, "known_limit": "Our DFT code often warns that a k-mesh, which is shifted off Γ, lacks the crystal's symmetry. For 107 bulk crystals with that warning, the HSE06 gaps were within 0.1 eV of VASP's. Its effect on the slabs is untested.", "warnings": ["Nothing tests how far the two crystals would react in time, or whether this interface could be grown. Other faces, endings or oxygen contents can give very different values."], "caution": "Some of these results are doubtful; see the notes after them.", "substrate": {"formula": "Mg3Sb2", "space_group": "P-3m1", "lattice_lengths_A": [4.559, 4.559, 7.203], "face": "(0001)", "cells_in_the_ending": 1, "outer_planes_before_relaxing": "Mg, Sb at 1.0 Å, Mg at 2.6 Å", "on_the_relaxed_bare_face": "each element's outermost atom lies at a depth of 0.0 Å for Mg and 0.7 Å for Sb", "hse06_gap_eV": 0.47, "r2scan_rvv10_gap_without_spin_orbit_coupling_eV": 0.54, "spin_orbit_coupling_included": true, "bare_ionisation_energy_eV": 3.54, "bare_electron_affinity_eV": 3.08}, "film": {"formula": "PbTe", "space_group": "Fm-3m", "lattice_lengths_A": [6.508, 6.508, 6.508], "face": "(111)", "cells_in_the_ending": 2, "outer_planes_before_relaxing": "Pb, Te₂ at 1.9 Å", "on_the_relaxed_bare_face": "each element's outermost atom lies at a depth of 0.0 Å for Pb and 1.4 Å for Te", "note": "The lattice lengths are the unstrained crystal's, and the bare levels the strained film's.", "hse06_gap_eV": 0.2, "r2scan_rvv10_gap_without_spin_orbit_coupling_eV": 1.03, "spin_orbit_coupling_included": true, "bare_ionisation_energy_eV": 4.27, "bare_electron_affinity_eV": 4.06}, "fit": "2 cells of PbTe(111) on 2 of Mg₃Sb₂(0001), with [10-1] along [11-20], in 36.0 Å² and 64 atoms; the film is strained by −0.9% and −0.9% in the plane and +1.2% along its normal", "values": {"valence_offset_eV": 0.15, "conduction_offset_eV": -0.11, "work_of_separation_J_per_m2": 0.81, "shortest_distance_across_A": 2.74, "interface_dipole_eV": 0.88, "alignment": "between types I and II, as the two conduction edges are nearly level"}, "standard_errors": {}, "definitions": {"valence_offset_eV": "The film's valence edge less the substrate's.", "conduction_offset_eV": "The film's conduction edge less the substrate's.", "work_of_separation_J_per_m2": "The energy to part the interface into two relaxed slabs, with the film still strained.", "shortest_distance_across_A": "The shortest distance between an atom of the substrate and one of the film.", "interface_dipole_eV": "How far joining raises the film's levels against the substrate's, from where a common vacuum level puts them."}, "search": ["the learned potential PET-MAD, with D3's dispersion, relaxed 32 placings, and has a work of separation of 0.93 J/m² for this one", "Mg₃Sb₂ ends, before relaxing and in one cell of its face, in Mg, Sb at 1.0 Å, Mg at 2.6 Å", "PbTe(111) is made neutral by a partly filled outer plane, and ends, before relaxing and in 2 cells of its face, in Pb, Te₂ at 1.9 Å"], "other_endings": [], "bonding": "shortest distance across 2.74 Å (Te–Mg, the film's atom first); contacts within 1.17 times their covalent radii and 0.7 Å of both atoms' shortest: Te–Mg 2.8 per nm² at 2.74 Å, Pb–Sb 2.8 per nm² at 3.25 Å", "structure": {"cell_A": [[4.559, 0.0, 0.0], [0.0, 7.897, 0.0], [0.0, 0.0, 64.0]], "symbols": "Mg Sb Mg Sb Mg Mg Sb Mg Sb Mg Mg Sb Mg Sb Mg Mg Sb Mg Sb Mg Mg Sb Mg Sb Mg Mg Sb Mg Sb Mg Mg Sb Mg Sb Mg Mg Sb Mg Sb Mg Pb Te Te Pb Pb Te Te Pb Pb Te Te Pb Pb Te Te Pb Pb Te Te Pb Pb Te Te Pb", "substrate_atoms": 40, "positions_from_the_learned_potential_A": [[2.28, 1.32, 6.83], [4.56, 2.64, 7.54], [0.01, 0.0, 9.28], [2.28, 1.32, 10.87], [4.56, 2.63, 11.87], [2.28, 1.32, 13.79], [4.56, 2.63, 14.8], [0.0, 0.0, 16.43], [2.28, 1.32, 18.07], [4.56, 2.63, 19.08], [2.28, 1.32, 20.99], [4.56, 2.63, 22.0], [0.0, 0.0, 23.64], [2.28, 1.32, 25.27], [4.56, 2.63, 26.28], [2.28, 1.32, 28.2], [4.56, 2.66, 29.2], [0.0, 0.24, 30.78], [2.27, 0.81, 32.8], [4.55, 2.15, 34.04], [4.56, 5.27, 6.83], [2.28, 6.59, 7.54], [2.29, 3.95, 9.28], [0.0, 5.26, 10.87], [2.28, 6.58, 11.87], [4.56, 5.26, 13.79], [2.28, 6.58, 14.8], [2.28, 3.95, 16.43], [4.56, 5.26, 18.07], [2.28, 6.58, 19.08], [4.56, 5.26, 20.99], [2.28, 6.58, 22.0], [2.28, 3.95, 23.64], [4.56, 5.26, 25.27], [2.28, 6.58, 26.28], [4.56, 5.26, 28.2], [2.28, 6.61, 29.21], [2.28, 3.12, 31.13], [4.55, 4.56, 32.63], [2.27, 6.06, 32.01], [2.26, 2.98, 57.17], [4.54, 4.38, 55.7], [2.26, 0.43, 55.67], [4.55, 1.68, 53.9], [2.26, 5.66, 53.56], [2.26, 3.06, 51.82], [4.54, 7.01, 51.82], [2.26, 0.43, 49.91], [4.54, 4.38, 49.91], [4.54, 1.75, 48.01], [2.26, 5.69, 48.01], [4.54, 7.01, 46.11], [2.26, 3.06, 46.11], [2.26, 0.43, 44.21], [4.54, 4.38, 44.21], [2.26, 5.69, 42.31], [4.54, 1.75, 42.31], [4.54, 7.02, 40.49], [2.25, 3.07, 40.44], [4.54, 4.32, 38.58], [2.26, 0.36, 38.39], [2.26, 5.63, 36.61], [4.54, 1.78, 36.77], [4.54, 6.74, 34.86]], "relaxed_positions_A": [[2.28, 1.32, 6.83], [4.56, 2.64, 7.54], [0.01, 0.0, 9.28], [2.28, 1.32, 10.87], [4.56, 2.63, 11.87], [2.28, 1.32, 13.79], [4.56, 2.63, 14.8], [0.0, 0.0, 16.43], [2.28, 1.32, 18.07], [4.56, 2.63, 19.08], [2.28, 1.32, 20.99], [4.56, 2.63, 22.0], [0.0, 0.0, 23.64], [2.28, 1.32, 25.27], [4.56, 2.63, 26.28], [2.28, 1.32, 28.2], [4.56, 2.66, 29.17], [-0.01, 0.29, 30.84], [2.27, 0.85, 32.8], [4.55, 2.22, 34.09], [4.56, 5.27, 6.83], [2.28, 6.59, 7.54], [2.29, 3.95, 9.28], [0.0, 5.26, 10.87], [2.28, 6.58, 11.87], [4.56, 5.26, 13.79], [2.28, 6.58, 14.8], [2.28, 3.95, 16.43], [4.56, 5.26, 18.07], [2.28, 6.58, 19.08], [4.56, 5.26, 20.99], [2.28, 6.58, 22.0], [2.28, 3.95, 23.64], [4.56, 5.26, 25.27], [2.28, 6.58, 26.28], [4.56, 5.26, 28.2], [2.28, 6.62, 29.19], [2.28, 3.18, 31.17], [4.55, 4.59, 32.62], [2.27, 6.09, 32.08], [2.26, 2.92, 57.21], [4.54, 4.33, 55.74], [2.26, 0.37, 55.7], [4.55, 1.62, 53.94], [2.26, 5.6, 53.6], [2.26, 3.0, 51.85], [4.54, 6.95, 51.85], [2.26, 0.37, 49.95], [4.54, 4.32, 49.95], [4.54, 1.69, 48.05], [2.26, 5.64, 48.05], [4.54, 6.95, 46.15], [2.26, 3.0, 46.15], [2.26, 0.37, 44.25], [4.54, 4.32, 44.25], [2.26, 5.64, 42.35], [4.54, 1.69, 42.35], [4.54, 6.96, 40.48], [2.26, 2.99, 40.45], [4.54, 4.27, 38.69], [2.26, 0.27, 38.45], [2.27, 5.51, 36.63], [4.54, 1.71, 36.77], [4.54, 6.77, 35.03]], "largest_force_eV_per_A": 0.025}, "notes_on_the_results": {"warnings": ["PbTe's bare levels, and so the dipole, are those of its partly filled plane, and may be far from a real surface's. So may the line-up, where the crystals hardly bond.", "Spin–orbit coupling may close or invert PbTe's gap, so its edges may be out by a few tenths of an eV.", "The joined cell has rearranged, moving an atom of Mg in Mg₃Sb₂ by 1.5 Å, and another search could end elsewhere.", "The comparison with measurements had no search of the whole zone, and took every spin–orbit shift from r²SCAN, so it doesn't test how the edges of Mg₃Sb₂ and PbTe are found here."]}, "run_times": ["structure search with the learned potential PET-MAD and D3 (64 atoms): 89 s on 16 vCPUs (AMD EPYC).", "r²SCAN+rVV10 potentials and edges of a bulk crystal in our DFT code, 2 runs (2 to 5 atoms): 8 to 9 s each on 16 vCPUs (AMD EPYC, Intel Xeon).", "HSE06 band edges of a bulk crystal in our DFT code, 2 runs (2 to 5 atoms): 7 to 8 s each on 16 vCPUs (AMD EPYC).", "r²SCAN+rVV10 relaxation of a slab in our DFT code, 3 runs (24 to 64 atoms): 30 to 346 s each on 16 vCPUs (Intel Xeon).", "r²SCAN+rVV10 single point of a slab in our DFT code, 3 runs (24 to 64 atoms): 31 to 286 s each on 16 vCPUs (AMD EPYC, Intel Xeon).", "HSE06 band edges of Mg₃Sb₂, at listed points and over the zone, in our DFT code (5 atoms): 10 s on 16 vCPUs (AMD EPYC).", "HSE06 band edges of Mg₃Sb₂ over the zone, without and with spin–orbit coupling, each started from r²SCAN, in our DFT code (5 atoms): 53 s on 16 vCPUs (Intel Xeon).", "HSE06 band edges of PbTe, at listed points and over the zone, in our DFT code (2 atoms): 8 s on 16 vCPUs (AMD EPYC).", "HSE06 band edges of PbTe over the zone, without and with spin–orbit coupling, each started from r²SCAN, in our DFT code (2 atoms): 23 s on 16 vCPUs (Intel Xeon)."]}